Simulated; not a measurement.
{"formula": "KCePo2", "space_group": "R-3m", "property": "band gap", "method": {"name": "HSE06, without phonons or spin–orbit coupling", "program": "dft", "known_error": "We have no test on such magnets, and in our tests on 44 magnetic insulators of 3d metals HSE06 missed the measured gap by 0.7 eV on average."}, "notes": ["Whether the gap is direct is judged in the zone of the magnetic cell, which is twice as large as the crystal's primitive cell and folds its bands.", "Spin–orbit coupling, which is left out, splits a partly filled f shell, and may change this gap markedly.", "The remaining notes are on the crystal's structure and ground state.", "Nearly all the compounds of Po from which the hull is built are copies of like elements' compounds, so a missing competing phase is likelier than usual.", "r²SCAN leaves the 4f electron of trivalent Ce at the Fermi level, which can make an insulator a metal. A partly filled 4f shell has several states in r²SCAN, and a calculation can end in one that is up to 0.1 eV per atom above the lowest.", "r²SCAN+rVV10 can choose the wrong magnetic order, or give one to a crystal that really has none."], "caution": "The crystal's structure or ground state is in some doubt; see the notes after the results.", "structure": {"cell": {"a": 4.735, "c": 24.758}, "sites": [["K", "3a", 0, 0, 0], ["Ce", "3b", 0, 0, 0.5], ["Po", "6c", 0, 0, 0.2403]], "relaxed_in": "r²SCAN+rVV10", "starting_structure": "a guess, made by putting other elements into another crystal's structure, with its cell estimated from like compounds, by learned potentials and a fit to DFT's volumes"}, "values": {"band_gap_eV": 1.94, "gap_type": "indirect", "least_direct_gap_eV": 2.1, "band_gap_with_spin_orbit_eV": null}, "ground_state": {"method": "r²SCAN+rVV10", "program": "dft", "energy_above_hull_meV_per_atom": 0, "band_gap_eV": 1.02, "band_gap_with_spin_orbit_eV": 0.93, "magnetic_order": "antiferromagnetic", "kind_of_order_is_decided_in_this_method": false}, "notes_on_the_results": {"notes": ["HSE06 with spin–orbit coupling isn't set up here for magnets. The change that the coupling makes in r²SCAN+rVV10 would leave a gap of 1.85 eV, but what it does to this partly filled shell there needn't hold in HSE06.", "The remaining notes are on the crystal's structure and ground state.", "The magnetic order is undecided, since the states that were compared may fill their orbitals differently."]}, "run_times": {"this_property": ["HSE06 single point with band energies (8 atoms, 30 k-points, bands at 4 k-points, spin-polarised): 13 min on 16 vCPUs (Intel Xeon)."]}}